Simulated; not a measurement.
{"reaction": "Ru(CH3)Cp(CO)2 + AlH3 → RuHCp(CO)2 + AlH2(CH3)", "what": "Exchange of ligands in the gas: CH3 on Ru changes places with H on the Al of AlH3.", "abbreviations": {"Cp": "cyclopentadienyl, C5H5"}, "about": "One reaction of two uncharged molecules in the gas. The first is a precursor for atomic layer or chemical vapour deposition, a fragment of one or the product of its earlier exchanges, and the other a co-reactant, etchant, by-product or radical that it may meet. Such reactions run where doses overlap, and are only analogues of those on a surface. The reaction was listed by rule, so the same pair may react faster in another way, and its molecules may never have been made. Each is taken as a monomer, though some, such as BH3 and many of Al's, dimerise. Formulas show which atoms are joined, and no multiple bonds.", "method": {"program": "PySCF 2.15.1, in Gaussian basis sets with density fitting. Elements beyond Kr have scalar-relativistic core potentials, and lighter ones no relativity.", "search": "The learned potential OrbMol-v2 searched each molecule's shapes, conformers and spins. It sought the path from random guesses with the bonds half made, and by drawing the free molecules together, and followed each saddle down on both sides. Isomers of one complex are taken to interconvert freely.", "structures": "The lowest few forms of each molecule and the lowest path's saddles were relaxed in ωB97X-D3(BJ), in def2-TZVP with def2-SVP on C and H. So were that path's intermediates, and the reactants' complex and the deepest one where the potential binds them by over 34 kJ/mol, in one whole spin. That functional also gave the harmonic vibrations (by finite differences), the dipoles, the Mayer bond orders and the Hirshfeld charges, whose free atoms are spherical, spin-restricted Hartree–Fock ones.", "energies": "Single points on those structures in def2-TZVPD, with no counterpoise correction. ωB97M-V is the main method, and each molecule has the spin that is lowest in it. Open shells are unrestricted, and so is a singlet saddle, pair's complex or molecule with a partly filled d shell, where ωB97X-D3(BJ) finds that lower. Those states were tested for stability only in that functional, from which the others start. The d⁰ molecules of Cr, Ru and Os were tested too, unless a doubt says otherwise, but are taken as open shells only where all four functionals prefer that by 8 kJ/mol or more, since exact exchange favours it. Other singlet molecules are restricted and untested. r²SCAN has no exact exchange, and usually puts barriers too low. Spin–orbit coupling is left out, but for the levels of free O, OH and halogen atoms, which are from separate first-order PBE0 runs in our DFT code.", "thermal_terms": "Ideal gases at 1 bar, of rigid rotors with unscaled harmonic vibrations, each in one conformer. The entropy of modes under about 100 cm⁻¹ is damped by Grimme's formula. All the methods share these terms.", "rates": "Transition-state theory from the free reactants over each saddle, with Eckart's tunnelling. That is in series with their meeting, as hard spheres 5 Å across, and with the products' parting, by detailed balance with such a meeting (or for a single product, with its falling apart at kT/h). They're forward rates, in the limit of high pressure, with any complex in a steady state. An error of 10 kJ/mol changes one eightfold at 300 °C. The shared entropies' error can be tenfold too, and isn't in the spread."}, "known_errors": ["Against measurements on small molecules, ωB97M-V missed three of our five marks. Its reaction enthalpies are off by 7 kJ/mol on average (8%) in 27 cases with no transition metal, which passed, and by 20 (24%) in 14 with one, which missed. Its 16 rates of abstraction are off threefold on average, which passed. Its 12 other rates are off twentyfold, and their changes between like cases by 106%, which missed. The worst are its only two of transition metals: Ti(NMe2)4 with NH3 is ten million times too slow, for no known reason, and Fe(CO)4 with H2, which changes spin, 20,000 times too fast. Its 20 activation energies are off by 7 kJ/mol (42%), which missed. In that order CCSD(T), which lacks that Ti case, is off by 6%, 16%, elevenfold, eightfold and 21%. Four more cases have no calculated rate. Nearly all the rates are of silanes and germanes, and none is of Mo, W, Ru, Rh or Ir, nor of an exchange between centres, a silylation, an addition to an oxo or a transfer of O.", "In 47 random cases with a rate, most of them small, a separate search from other random starts gave one over ten times higher in 1 (2%), by 300,000 times, and over ten times lower in 2.", "DFT refines only the potential's lowest saddle for a stage, unless that fails. "], "molecules": {"Ru(CH3)Cp(CO)2": {"spin": "singlet", "reacting_bonds": ["Ru–C 2.12 Å, order 0.94"], "charges_e": ["Ru +0.33"], "dipole_D": 3.07, "symmetry_number": 1}, "AlH3": {"spin": "singlet", "reacting_bonds": ["Al–H 1.59 Å, order 0.95"], "charges_e": ["Al +0.49"], "dipole_D": 0.0, "symmetry_number": 6}, "RuHCp(CO)2": {"spin": "singlet", "reacting_bonds": ["Ru–H 1.58 Å, order 0.82"], "charges_e": ["Ru +0.26"], "dipole_D": 3.16, "symmetry_number": 1}, "AlH2(CH3)": {"spin": "singlet", "reacting_bonds": ["Al–C 1.95 Å, order 1.07"], "charges_e": ["Al +0.52"], "dipole_D": 0.82, "symmetry_number": 2}}, "reaction_enthalpy_at_298_K_kJ_mol": {"ωB97M-V": -74.0, "PW6B95-D3(BJ)": -71.5, "PBE0-D3(BJ)": -74.1, "r²SCAN-D4": -73.9, "range": "2.6 kJ/mol, 4% of their mean size", "signs": "agree"}, "of_which_zero_point_kJ_mol": 1.3, "reaction_entropy_at_298_K_J_mol_K": 30.5, "ωB97M-V_reaction_free_energy_at_1_bar_kJ_mol": {"100 °C": -85.1, "200 °C": -87.8, "300 °C": -90.5, "400 °C": -93.1}, "paths": [{"whole_spin": "singlet", "tries": 224, "path": "The lowest found. A lower one may exist.", "stages": [{"imaginary_mode_cm-1": "479i", "enthalpy_over_the_free_reactants_at_298_K_kJ_mol": {"ωB97M-V": 78.7, "PW6B95-D3(BJ)": 67.4, "PBE0-D3(BJ)": 73.0, "r²SCAN-D4": 71.2, "range": "11.3 kJ/mol, 16% of their mean size", "signs": "agree"}, "of_which_zero_point_kJ_mol": 4.3, "entropy_at_298_K_J_mol_K": -151.4, "parting": ["Ru–C 2.78 Å, order 0.25", "Al–H 1.64 Å, order 0.65"], "forming": ["Ru–H 2.38 Å, order 0.21", "Al–C 2.07 Å, order 0.78"], "other_bonds_between_the_two": ["Ru–Al 2.97 Å, order 0.22"], "charge_on_the_first_reactants_atoms_e": 0.38, "structure_Å": "Ru 0.00 0.00 0.00; C -1.54 -1.68 -1.59; H -2.03 -2.63 -1.86; H -2.32 -1.12 -1.05; H -1.33 -1.18 -2.54; C -1.11 1.16 1.50; H -1.73 2.02 1.23; C 0.30 1.19 1.77; H 0.92 2.09 1.81; C 0.71 -0.14 2.15; H 1.71 -0.46 2.41; C -0.41 -0.98 1.99; H -0.41 -2.07 2.09; C -1.55 -0.19 1.60; H -2.56 -0.56 1.43; C 1.74 0.14 -0.75; O 2.81 0.27 -1.13; C -0.72 1.05 -1.38; O -1.20 1.76 -2.14; Al -0.04 -2.86 -0.80; H -0.73 -3.71 0.39; H 0.52 -3.64 -2.08; H 1.22 -2.05 -0.13"}], "lowest_complexes_found": [{"what": "the products' complex", "enthalpy_over_the_free_reactants_at_298_K_kJ_mol": {"ωB97M-V": -131.8, "PW6B95-D3(BJ)": -131.1, "PBE0-D3(BJ)": -132.9, "r²SCAN-D4": -127.7, "range": "5.2 kJ/mol, 4% of their mean size", "signs": "agree"}, "entropy_at_298_K_J_mol_K": -137.3, "parting": ["Ru–C 4.02 Å, order 0.00", "Al–H 1.94 Å, order 0.20"], "forming": ["Ru–H 1.61 Å, order 0.68", "Al–C 1.97 Å, order 1.06"], "other_bonds_between_the_two": ["Ru–Al 2.94 Å, order 0.21"], "charge_on_the_first_reactants_atoms_e": 0.17}]}], "rates": {"°C": [100, 200, 300, 400], "log10_rate_constant_cm3_per_molecule_and_s": {"ωB97M-V": [-25.3, -22.8, -21.2, -20.0], "PW6B95-D3(BJ)": [-23.7, -21.6, -20.1, -19.1], "PBE0-D3(BJ)": [-24.5, -22.2, -20.7, -19.5], "r²SCAN-D4": [-24.3, -22.0, -20.5, -19.4], "range": [1.6, 1.2, 1.1, 0.9]}, "ωB97M-V_log10_chance_per_collision": [-15.9, -13.5, -11.9, -10.7], "ωB97M-V_limited_at_300_°C_by": "a saddle", "ωB97M-V_tunnelling_factor_at_the_highest_saddle": [1.2, 1.1, 1.1, 1.0]}, "run_times": ["search over shapes, conformers and spins, with the learned potential OrbMol-v2, 4 runs (4 to 19 atoms): 13 to 166 s each on 4 vCPUs (AMD EPYC, Intel Xeon).", "ωB97X-D3(BJ) relaxations and vibrations, and single points in four functionals, in PySCF, 2 runs (16 to 19 atoms): 1,424 to 2,860 s each on 8 vCPUs (AMD EPYC).", "ωB97X-D3(BJ) relaxations and vibrations, and single points in four functionals, in PySCF, 2 runs (4 to 7 atoms): 15 to 45 s each on 4 vCPUs (AMD EPYC).", "search for a reaction's path, with the learned potential OrbMol-v2, 2 runs (23 atoms): 1,540 to 1,623 s each on 16 vCPUs (AMD EPYC).", "ωB97X-D3(BJ) saddle search and vibrations, and single points in four functionals, in PySCF (23 atoms): 2,764 s on 16 vCPUs (AMD EPYC).", "ωB97X-D3(BJ) relaxation of a complex, its vibrations, and single points in four functionals, in PySCF, 2 runs (23 atoms): 1,943 to 2,775 s each on 16 vCPUs (AMD EPYC)."]}